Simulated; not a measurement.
{"formula": "La5Ge3C", "space_group": "P6_3/mcm", "property": "orbital make-up of the electronic states", "method": {"name": "r²SCAN, with Löwdin's projections of the states", "program": "our DFT code", "known_error": "In our tests on 61 crystals, our DFT code and VASP agreed within 0.05 eV on a centre and 1 point on a share nine times in ten, but another choice of orbitals often changes a share by 10 to 60% of itself, and typically moves a centre by 0.1 eV, or by 0.3 for an early metal's d and 0.7 for a metal's p."}, "notes": ["Our DFT code projects the states on free atoms' orbitals, made orthogonal by Löwdin's method, and our own script averages over energy, so counts and shares are approximate.", "A shell's centre is the mean energy of the middle 80% of its filled states, over all its element's atoms, and its marks are the means around their 10% and 90% points. Its count includes its share of the bonds, so a formally empty shell has one too.", "Energies are from the Fermi level, and states are counted down to −12 eV, or −17 for La 5d, Ge 4s, Ge 4p and C 2p. A shell may have gaps between its marks, so its centre is a mean and needn't be a level. Weight in a distant band can pull a mark far out, and the centre too.", "Densities of states are of both spins, and are converged to about 5%, except beside narrow peaks and in dips. Those at the Fermi level are averaged over about 0.1 eV, so beside a steep edge they take in its tail.", "The rest of the states lies in shells that aren't named, such as most elements' outer s, or in no orbital, as between the atoms. Most metals' empty p shells aren't projected on, so their neighbours' counts and shares take in part of that weight.", "The d shell of La is wide enough to take in part of the neighbours' states, so its weight in the filled states and at the Fermi level can be too high.", "The f shell of La is empty in the free atom, so its count is mixed in from other states, and its weight in the filled states and at the Fermi level depends much on the projection."], "values": {"filled_shells": {"La 5d": {"electrons_per_atom": 1.9, "centre_eV": null, "lower_mark_eV": null, "upper_mark_eV": -0.3}, "La 4f": {"electrons_per_atom": 0.2, "centre_eV": -0.93, "lower_mark_eV": -3.9, "upper_mark_eV": -0.1}, "Ge 4s": {"electrons_per_atom": 1.4, "centre_eV": -7.43, "lower_mark_eV": -7.8, "upper_mark_eV": -6.5}, "Ge 4p": {"electrons_per_atom": 3.0, "centre_eV": -1.24, "lower_mark_eV": -2.4, "upper_mark_eV": -0.2}, "C 2p": {"electrons_per_atom": 3.2, "centre_eV": -1.3, "lower_mark_eV": -3.3, "upper_mark_eV": -0.4}}, "states_at_the_fermi_level_per_eV_per_atom": 0.96, "mean_states_per_eV_per_atom_in_ranges_from_the_fermi_level": {"−1.5 to 0 eV": 1.06, "−0.3 to 0 eV": 0.97, "0 to 0.3 eV": 0.37, "0 to 1.5 eV": 0.59}, "shares_at_the_fermi_level_percent": {"Ge 4p": 39, "La 5d": 39, "C 2p": 10, "La 4f": 7, "the rest": 5}, "states_at_the_fermi_level_per_eV_per_atom_of_its_element": {"La 5d": 0.68, "La 4f": 0.12, "Ge 4s": 0.01, "Ge 4p": 1.13, "C 2p": 0.85}}, "structure": {"cell": {"a": 8.994, "c": 7.038}, "sites": [["La", "4d", "1/3", "2/3", 0], ["La", "6g", 0.2201, 0, 0.25], ["Ge", "6g", 0.5831, 0, 0.25], ["C", "2b", 0, 0, 0]], "relaxed_in": "r²SCAN", "starting_structure": "a guess, made by putting other elements into another crystal's structure, and relaxing or resizing it with learned potentials"}, "ground_state": {"method": "r²SCAN", "program": "our DFT code", "energy_above_hull_meV_per_atom": 97, "magnetic_order": "none"}, "notes_on_the_results": {"notes": ["Part of La 5d lies far down, among the s bands, which pull its lower mark down to −7.4 eV, and can pull its centre too, which comes out at −1.92 eV, so neither is given as a value.", "Within 1.5 eV of the Fermi level the density of states, per eV and atom and averaged over about 0.1 eV, is highest (1.60) at −1.30 eV. It stays above half of that from −1.78 to +0.03 eV, which reaches beyond those 1.5 eV. Within 1.5 eV of the Fermi level it is lowest (0.11) at +0.25 eV."]}, "run_times": {"this_property": ["Our DFT code, r²SCAN single point with density of states (18 atoms, 5×5×5 k-mesh, 810-point k-mesh for the density of states): 77 s on 16 vCPUs (Intel Xeon)."]}}